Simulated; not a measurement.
{"material": "F-43m ZnTe(110) on P6₃/mmc MoSe₂(0001)", "family": "junctions of semiconductors and insulators", "design": {"substrate": "MoSe2", "film": "ZnTe", "fit": 1}, "method": "One abrupt interface between two stoichiometric slabs in vacuum, at 0 K, with the film strained to the substrate. Each crystal was relaxed beforehand in r²SCAN+rVV10 in VASP. The learned potential PET-MAD ranked its faces and endings, and with D3 chose the arrangement, and but for a ferromagnet set the film's thinning and inner displacements and each slab's far face, which DFT holds as they are. r²SCAN+rVV10 in our DFT code (PAW, 480 eV, dipole correction) relaxed up to 6 Å on each side of the interface, and the same atoms of each slab alone, for up to three pairs of endings. The values are those of the pair with the highest work of separation less what its two cuts cost in the potential. Band edges are those of the unstrained bulk crystals in HSE06, plus any spin–orbit shift from r²SCAN in VASP, lined up by the atoms' potentials in each slab's middle, and followed to the interface along any field there.", "check_against_measurements": {"summary": "The valence offsets were compared with published measurements on 103 pairs, whatever face was measured, and the conduction offsets on 40, many of them derived from measured gaps. They were 0.91 and 0.93 eV off (root mean square). Half of the valence offsets were within 0.38 eV, but 19 missed by over 1 eV, and the worst by 3.9 eV. Sorted afterwards, those with a face that is said to be made neutral by a partly filled plane, or with a warning of a field, did no better than predicting no change, and those with a gap of over 6 eV were about 1.2 eV off. The work and the dipole are unchecked. About a fifth of the library was added after this comparison: most of its magnets, ordered alloys and semimetals, every crystal of over 24 atoms, and those with Pr, Nd or a noble gas.", "properties": {"valence offset": {"bar": "missed, with a mean error in a change of 0.92 eV, against a bar of 0.35 and 1.76 for predicting no change", "least_change_taken_as_resolved": "0.95 eV"}, "conduction offset": {"bar": "missed, with a mean error in a change of 0.70 eV, against a bar of 0.35 and 1.42 for predicting no change", "least_change_taken_as_resolved": "0.95 eV"}}}, "known_limit": "Our DFT code often warns that a k-mesh, which is shifted off Γ, lacks the crystal's symmetry. For 107 bulk crystals with that warning, the HSE06 gaps were within 0.1 eV of VASP's. Its effect on the slabs is untested.", "warnings": ["Nothing tests whether the two crystals would react, or whether this interface could be grown. Other faces, endings or oxygen contents can give very different values."], "substrate": {"formula": "MoSe2", "space_group": "P6_3/mmc", "lattice_lengths_A": [3.31, 3.31, 13.126], "face": "(0001)", "cells_in_the_ending": 1, "outer_planes_before_relaxing": "Se, Mo at 1.7 Å", "hse06_gap_eV": 1.4, "spin_orbit_coupling_included": true, "bare_ionisation_energy_eV": 5.4, "bare_electron_affinity_eV": 4.0}, "film": {"formula": "ZnTe", "space_group": "F-43m", "lattice_lengths_A": [6.085, 6.085, 6.085], "face": "(110)", "cells_in_the_ending": 1, "outer_planes_before_relaxing": "ZnTe, ZnTe at 2.2 Å", "hse06_gap_eV": 2.03, "spin_orbit_coupling_included": true, "bare_ionisation_energy_eV": 5.36, "bare_electron_affinity_eV": 3.33}, "fit": "4 cells of ZnTe(110) on 11 of MoSe₂(0001), with [1-10] along [5-4-10], in 104.4 Å² and 204 atoms; the film is strained by +3.1% and −3.3% in the plane and +0.6% along its normal", "values": {"valence_offset_eV": -0.04, "conduction_offset_eV": 0.6, "work_of_separation_J_per_m2": 0.21, "shortest_distance_across_A": 3.56, "interface_dipole_eV": -0.07, "alignment": "between types I and II, as the two valence edges are nearly level"}, "standard_errors": {}, "definitions": {"valence_offset_eV": "The film's valence edge less the substrate's.", "conduction_offset_eV": "The film's conduction edge less the substrate's.", "work_of_separation_J_per_m2": "The energy to part the interface into two relaxed slabs, with the film still strained.", "shortest_distance_across_A": "The shortest distance between an atom of the substrate and one of the film.", "interface_dipole_eV": "How far joining raises the film's levels against the substrate's, from where a common vacuum level puts them."}, "search": ["the learned potential PET-MAD, with D3's dispersion, relaxed 32 placings, and has a work of separation of 0.24 J/m² for this one", "MoSe₂ ends, before relaxing and in one cell of its face, in Se, Mo at 1.7 Å", "ZnTe ends, before relaxing and in one cell of its face, in ZnTe, ZnTe at 2.2 Å"], "other_endings": [], "bonding": "shortest distance across 3.56 Å (Te–Se, the film's atom first); contacts within 1.17 times their covalent radii and 0.7 Å of both atoms' shortest: none", "structure": {"cell_A": [[-1.655, 8.6, 0.0], [-11.585, -2.867, 0.0], [0.0, 0.0, 57.6]], "symbols": "Se Mo Se Se Mo Se Se Mo Se Se Mo Se Se Mo Se Se Mo Se Se Mo Se Se Mo Se Se Mo Se Se Mo Se Se Mo Se Se Mo Se Se Mo Se Se Mo Se Se Mo Se Se Mo Se Se Mo Se Se Mo Se Se Mo Se Se Mo Se Se Mo Se Se Mo Se Se Mo Se Se Mo Se Se Mo Se Se Mo Se Se Mo Se Se Mo Se Se Mo Se Se Mo Se Se Mo Se Se Mo Se Se Mo Se Se Mo Se Se Mo Se Se Mo Se Se Mo Se Se Mo Se Se Mo Se Se Mo Se Se Mo Se Se Mo Se Se Mo Se Se Mo Se Zn Te Zn Te Zn Te Zn Te Zn Te Zn Te Zn Te Zn Te Zn Te Zn Te Zn Te Zn Te Zn Te Zn Te Zn Te Zn Te Zn Te Zn Te Zn Te Zn Te Zn Te Zn Te Zn Te Zn Te Zn Te Zn Te Zn Te Zn Te Zn Te Zn Te Zn Te Zn Te Zn Te Zn Te Zn Te Zn Te", "substrate_atoms": 132, "positions_from_the_learned_potential_A": [[-8.27, 0.96, 6.71], [-9.93, 1.91, 8.36], [-8.27, 0.95, 10.01], [-9.93, 1.91, 13.3], [-8.27, 0.96, 14.96], [-9.93, 1.91, 16.62], [-8.27, 0.96, 19.86], [-9.93, 1.91, 21.52], [-8.27, 0.96, 23.18], [-9.91, 1.92, 26.47], [-8.27, 0.96, 28.13], [-9.93, 1.91, 29.78], [-9.93, 3.82, 6.71], [-11.58, 4.78, 8.36], [-9.93, 3.82, 10.01], [-11.58, 4.78, 13.3], [-9.93, 3.82, 14.96], [-11.58, 4.78, 16.62], [-9.93, 3.82, 19.86], [-11.58, 4.78, 21.52], [-9.93, 3.82, 23.18], [-11.57, 4.78, 26.47], [-9.92, 3.82, 28.13], [-11.58, 4.78, 29.78], [-4.96, 0.96, 6.71], [-6.62, 1.91, 8.36], [-4.96, 0.95, 10.01], [-6.62, 1.91, 13.3], [-4.96, 0.96, 14.96], [-6.62, 1.91, 16.62], [-4.96, 0.96, 19.86], [-6.62, 1.91, 21.52], [-4.96, 0.96, 23.18], [-6.61, 1.91, 26.48], [-4.95, 0.95, 28.12], [-6.61, 1.9, 29.78], [-6.62, 3.82, 6.71], [-8.27, 4.78, 8.36], [-6.62, 3.82, 10.01], [-8.27, 4.78, 13.3], [-6.62, 3.82, 14.96], [-8.27, 4.78, 16.62], [-6.62, 3.82, 19.86], [-8.27, 4.78, 21.52], [-6.62, 3.82, 23.18], [-8.27, 4.78, 26.48], [-6.61, 3.82, 28.14], [-8.27, 4.78, 29.78], [-8.27, 6.69, 6.71], [-8.27, -0.96, 8.36], [-8.27, 6.69, 10.01], [-8.27, -0.96, 13.3], [-8.27, 6.69, 14.96], [-8.27, -0.96, 16.62], [-8.27, 6.69, 19.86], [-8.27, -0.96, 21.52], [-8.27, 6.69, 23.18], [-8.27, -0.95, 26.48], [-8.27, 6.69, 28.13], [-8.28, -0.96, 29.77], [-1.65, 0.96, 6.71], [-3.31, 1.91, 8.36], [-1.65, 0.95, 10.01], [-3.31, 1.91, 13.3], [-1.66, 0.96, 14.96], [-3.31, 1.91, 16.62], [-1.66, 0.96, 19.86], [-3.31, 1.91, 21.52], [-1.66, 0.96, 23.18], [-3.3, 1.91, 26.47], [-1.65, 0.95, 28.12], [-3.3, 1.91, 29.78], [-3.31, 3.82, 6.71], [-4.96, 4.78, 8.36], [-3.31, 3.82, 10.01], [-4.96, 4.78, 13.3], [-3.31, 3.82, 14.96], [-4.96, 4.78, 16.62], [-3.31, 3.82, 19.86], [-4.96, 4.78, 21.52], [-3.31, 3.82, 23.18], [-4.96, 4.77, 26.47], [-3.31, 3.82, 28.12], [-4.95, 4.78, 29.79], [-4.96, 6.69, 6.71], [-4.96, -0.96, 8.36], [-4.96, 6.69, 10.01], [-4.96, -0.96, 13.3], [-4.96, 6.69, 14.96], [-4.96, -0.96, 16.62], [-4.96, 6.69, 19.86], [-4.96, -0.96, 21.52], [-4.96, 6.69, 23.18], [-4.96, -0.96, 26.47], [-4.96, 6.68, 28.12], [-4.95, -0.96, 29.77], [-9.93, -1.91, 6.71], [-11.58, -0.96, 8.36], [-9.93, -1.91, 10.01], [-11.58, -0.96, 13.3], [-9.93, -1.91, 14.96], [-11.58, -0.96, 16.62], [-9.93, -1.91, 19.86], [-11.58, -0.96, 21.52], [-9.93, -1.91, 23.18], [-11.58, -0.96, 26.46], [-9.92, -1.91, 28.12], [-11.58, -0.94, 29.77], [-11.58, 0.96, 6.71], [-1.65, 4.78, 8.36], [-11.58, 0.95, 10.01], [-1.66, 4.78, 13.3], [-11.58, 0.96, 14.96], [-1.66, 4.78, 16.62], [-11.58, 0.96, 19.86], [-1.66, 4.78, 21.52], [-11.58, 0.96, 23.18], [-1.65, 4.78, 26.46], [-11.57, 0.96, 28.1], [-1.64, 4.78, 29.73], [-1.65, 6.69, 6.71], [-3.31, 7.64, 8.36], [-1.65, 6.69, 10.01], [-3.31, 7.64, 13.3], [-1.66, 6.69, 14.96], [-3.31, 7.64, 16.62], [-1.66, 6.69, 19.86], [-3.31, 7.64, 21.52], [-1.66, 6.69, 23.18], [-3.31, 7.65, 26.47], [-1.65, 6.7, 28.11], [-3.3, 7.63, 29.77], [-11.59, -0.02, 50.17], [-7.37, 3.34, 50.89], [-8.64, 2.98, 48.61], [-9.69, 0.52, 48.51], [-5.36, 1.53, 46.35], [-7.22, 3.38, 46.39], [-8.65, 2.97, 44.22], [-9.69, 0.51, 44.22], [-11.14, 0.1, 42.05], [-7.21, 3.37, 42.05], [-8.65, 2.97, 39.89], [-9.69, 0.51, 39.89], [-11.15, 0.09, 37.75], [-7.23, 3.37, 37.71], [-8.64, 2.98, 35.49], [-9.69, 0.52, 35.58], [-11.58, -0.01, 33.91], [-7.36, 3.33, 33.22], [-5.8, 1.42, 50.17], [-1.58, 4.77, 50.89], [-2.85, 4.41, 48.61], [-3.89, 1.95, 48.51], [-11.15, 0.1, 46.35], [-1.43, 4.81, 46.39], [-2.86, 4.4, 44.22], [-3.9, 1.94, 44.22], [-5.34, 1.53, 42.05], [-1.42, 4.81, 42.05], [-2.86, 4.4, 39.89], [-3.9, 1.94, 39.89], [-5.36, 1.53, 37.75], [-1.42, 4.81, 37.73], [-2.85, 4.41, 35.53], [-3.9, 1.95, 35.6], [-5.77, 1.42, 33.9], [-1.59, 4.77, 33.27], [-12.42, 4.28, 50.17], [-6.55, -0.96, 50.89], [-7.81, -1.32, 48.61], [-10.51, 4.82, 48.51], [-6.18, 5.83, 46.35], [-6.4, -0.92, 46.39], [-7.83, -1.33, 44.22], [-10.52, 4.81, 44.22], [-11.96, 4.4, 42.05], [-6.38, -0.93, 42.05], [-7.83, -1.33, 39.89], [-10.52, 4.81, 39.89], [-11.97, 4.4, 37.74], [-6.4, -0.93, 37.71], [-7.81, -1.32, 35.49], [-10.52, 4.82, 35.57], [-12.41, 4.3, 33.89], [-6.52, -0.96, 33.22], [-6.63, 5.72, 50.17], [-0.75, 0.47, 50.89], [-2.02, 0.11, 48.61], [-4.72, 6.25, 48.51], [-11.98, 4.4, 46.35], [-0.6, 0.51, 46.39], [-2.03, 0.1, 44.22], [-4.73, 6.24, 44.22], [-6.17, 5.83, 42.05], [-0.59, 0.51, 42.05], [-2.03, 0.1, 39.89], [-4.73, 6.24, 39.89], [-6.19, 5.83, 37.75], [-0.6, 0.51, 37.71], [-2.02, 0.11, 35.49], [-4.73, 6.25, 35.59], [-6.6, 5.71, 33.89], [-0.75, 0.49, 33.22]], "relaxed_positions_A": [[-8.27, 0.96, 6.71], [-9.93, 1.91, 8.36], [-8.27, 0.95, 10.01], [-9.93, 1.91, 13.3], [-8.27, 0.96, 14.96], [-9.93, 1.91, 16.62], [-8.27, 0.96, 19.86], [-9.93, 1.91, 21.52], [-8.27, 0.96, 23.18], [-9.91, 1.92, 26.44], [-8.27, 0.95, 28.1], [-9.93, 1.91, 29.76], [-9.93, 3.82, 6.71], [-11.58, 4.78, 8.36], [-9.93, 3.82, 10.01], [-11.58, 4.78, 13.3], [-9.93, 3.82, 14.96], [-11.58, 4.78, 16.62], [-9.93, 3.82, 19.86], [-11.58, 4.78, 21.52], [-9.93, 3.82, 23.18], [-11.57, 4.78, 26.44], [-9.92, 3.82, 28.1], [-11.58, 4.78, 29.76], [-4.96, 0.96, 6.71], [-6.62, 1.91, 8.36], [-4.96, 0.95, 10.01], [-6.62, 1.91, 13.3], [-4.96, 0.96, 14.96], [-6.62, 1.91, 16.62], [-4.96, 0.96, 19.86], [-6.62, 1.91, 21.52], [-4.96, 0.96, 23.18], [-6.61, 1.91, 26.45], [-4.95, 0.95, 28.1], [-6.61, 1.9, 29.75], [-6.62, 3.82, 6.71], [-8.27, 4.78, 8.36], [-6.62, 3.82, 10.01], [-8.27, 4.78, 13.3], [-6.62, 3.82, 14.96], [-8.27, 4.78, 16.62], [-6.62, 3.82, 19.86], [-8.27, 4.78, 21.52], [-6.62, 3.82, 23.18], [-8.27, 4.78, 26.45], [-6.62, 3.82, 28.11], [-8.27, 4.79, 29.76], [-8.27, 6.69, 6.71], [-8.27, -0.96, 8.36], [-8.27, 6.69, 10.01], [-8.27, -0.96, 13.3], [-8.27, 6.69, 14.96], [-8.27, -0.96, 16.62], [-8.27, 6.69, 19.86], [-8.27, -0.96, 21.52], [-8.27, 6.69, 23.18], [-8.27, -0.95, 26.44], [-8.27, 6.69, 28.1], [-8.28, -0.96, 29.75], [-1.65, 0.96, 6.71], [-3.31, 1.91, 8.36], [-1.65, 0.95, 10.01], [-3.31, 1.91, 13.3], [-1.66, 0.96, 14.96], [-3.31, 1.91, 16.62], [-1.66, 0.96, 19.86], [-3.31, 1.91, 21.52], [-1.66, 0.96, 23.18], [-3.3, 1.91, 26.44], [-1.65, 0.96, 28.1], [-3.3, 1.91, 29.76], [-3.31, 3.82, 6.71], [-4.96, 4.78, 8.36], [-3.31, 3.82, 10.01], [-4.96, 4.78, 13.3], [-3.31, 3.82, 14.96], [-4.96, 4.78, 16.62], [-3.31, 3.82, 19.86], [-4.96, 4.78, 21.52], [-3.31, 3.82, 23.18], [-4.96, 4.77, 26.44], [-3.3, 3.82, 28.09], [-4.95, 4.78, 29.76], [-4.96, 6.69, 6.71], [-4.96, -0.96, 8.36], [-4.96, 6.69, 10.01], [-4.96, -0.96, 13.3], [-4.96, 6.69, 14.96], [-4.96, -0.96, 16.62], [-4.96, 6.69, 19.86], [-4.96, -0.96, 21.52], [-4.96, 6.69, 23.18], [-4.96, -0.96, 26.44], [-4.96, 6.68, 28.09], [-4.95, -0.96, 29.75], [-9.93, -1.91, 6.71], [-11.58, -0.96, 8.36], [-9.93, -1.91, 10.01], [-11.58, -0.96, 13.3], [-9.93, -1.91, 14.96], [-11.58, -0.96, 16.62], [-9.93, -1.91, 19.86], [-11.58, -0.96, 21.52], [-9.93, -1.91, 23.18], [-11.58, -0.96, 26.43], [-9.92, -1.91, 28.09], [-11.58, -0.94, 29.75], [-11.58, 0.96, 6.71], [-1.65, 4.78, 8.36], [-11.58, 0.95, 10.01], [-1.66, 4.78, 13.3], [-11.58, 0.96, 14.96], [-1.66, 4.78, 16.62], [-11.58, 0.96, 19.86], [-1.66, 4.78, 21.52], [-11.58, 0.96, 23.18], [-1.65, 4.78, 26.42], [-11.58, 0.96, 28.08], [-1.64, 4.78, 29.72], [-1.65, 6.69, 6.71], [-3.31, 7.64, 8.36], [-1.65, 6.69, 10.01], [-3.31, 7.64, 13.3], [-1.66, 6.69, 14.96], [-3.31, 7.64, 16.62], [-1.66, 6.69, 19.86], [-3.31, 7.64, 21.52], [-1.66, 6.69, 23.18], [-3.3, 7.65, 26.43], [-1.65, 6.69, 28.08], [-3.3, 7.63, 29.74], [-11.6, -0.01, 50.19], [-7.38, 3.34, 50.91], [-8.65, 2.98, 48.63], [-9.69, 0.52, 48.52], [-5.36, 1.53, 46.37], [-7.23, 3.38, 46.41], [-8.66, 2.97, 44.23], [-9.7, 0.51, 44.23], [-11.14, 0.1, 42.07], [-7.22, 3.38, 42.07], [-8.66, 2.97, 39.9], [-9.7, 0.51, 39.9], [-11.15, 0.09, 37.75], [-7.23, 3.37, 37.72], [-8.63, 2.98, 35.49], [-9.69, 0.52, 35.59], [-11.58, -0.01, 33.92], [-7.36, 3.34, 33.22], [-5.81, 1.42, 50.19], [-1.59, 4.77, 50.91], [-2.85, 4.42, 48.63], [-3.9, 1.95, 48.52], [-11.16, 0.1, 46.37], [-1.44, 4.81, 46.41], [-2.87, 4.4, 44.23], [-3.91, 1.95, 44.23], [-5.35, 1.54, 42.07], [-1.42, 4.81, 42.07], [-2.87, 4.4, 39.9], [-3.91, 1.95, 39.9], [-5.37, 1.52, 37.76], [-1.43, 4.81, 37.74], [-2.85, 4.41, 35.54], [-3.9, 1.94, 35.61], [-5.77, 1.42, 33.91], [-1.59, 4.77, 33.27], [-12.43, 4.29, 50.19], [-6.55, -0.96, 50.91], [-7.82, -1.32, 48.63], [-10.52, 4.82, 48.52], [-6.19, 5.83, 46.37], [-6.4, -0.92, 46.41], [-7.83, -1.33, 44.23], [-10.53, 4.81, 44.23], [-11.97, 4.4, 42.07], [-6.39, -0.92, 42.07], [-7.83, -1.33, 39.9], [-10.53, 4.81, 39.9], [-11.98, 4.4, 37.75], [-6.41, -0.93, 37.72], [-7.81, -1.32, 35.48], [-10.52, 4.82, 35.59], [-12.41, 4.3, 33.9], [-6.53, -0.96, 33.22], [-6.63, 5.72, 50.19], [-0.76, 0.47, 50.91], [-2.03, 0.12, 48.63], [-4.73, 6.25, 48.52], [-11.98, 4.4, 46.37], [-0.61, 0.51, 46.41], [-2.04, 0.1, 44.23], [-4.73, 6.24, 44.23], [-6.18, 5.84, 42.07], [-0.6, 0.51, 42.07], [-2.04, 0.1, 39.9], [-4.73, 6.24, 39.9], [-6.19, 5.83, 37.76], [-0.61, 0.51, 37.72], [-2.02, 0.11, 35.49], [-4.73, 6.25, 35.61], [-6.6, 5.71, 33.91], [-0.76, 0.48, 33.22]], "largest_force_eV_per_A": 0.033}, "run_times": ["structure search with the learned potential PET-MAD and D3 (204 atoms): 266 s on 16 vCPUs (AMD EPYC).", "r²SCAN+rVV10 potentials and edges of a bulk crystal in our DFT code, 2 runs (2 to 6 atoms): 4 to 5 s each on 16 vCPUs (AMD EPYC).", "HSE06 band edges of a bulk crystal in our DFT code, 2 runs (2 to 6 atoms): 9 to 26 s each on 16 vCPUs (AMD EPYC, Intel Xeon).", "r²SCAN+rVV10 relaxation of a slab in our DFT code, 3 runs (72 to 204 atoms): 46 to 474 s each on 16 vCPUs (AMD EPYC).", "r²SCAN+rVV10 single point of a slab in our DFT code, 3 runs (72 to 204 atoms): 56 to 470 s each on 16 vCPUs (AMD EPYC)."]}